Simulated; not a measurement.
{"formula": "Nb3AsS3", "space_group": "P6_3/m", "property": "orbital make-up of the electronic states", "method": {"name": "r²SCAN, with Löwdin's projections of the states", "program": "our DFT code", "known_error": "In our tests on 61 crystals, our DFT code and VASP agreed within 0.05 eV on a centre and 1 point on a share nine times in ten, but another choice of orbitals often changes a share by 10 to 60% of itself, and typically moves a centre by 0.1 eV, or by 0.3 for an early metal's d and 0.7 for a metal's p."}, "notes": ["Our DFT code projects the states on free atoms' orbitals, made orthogonal by Löwdin's method, and our own script averages over energy, so counts and shares are approximate.", "A shell's centre is the mean energy of the middle 80% of its filled states, over all its element's atoms, and its marks are the means around their 10% and 90% points. Its count includes its share of the bonds, so a formally empty shell has one too.", "Energies are from the Fermi level, and states are counted down to −17 eV. A shell may have gaps between its marks, so its centre is a mean and needn't be a level. Weight in a distant band can pull a mark far out, and the centre too.", "Densities of states are of both spins, and are converged to about 5%, except beside narrow peaks and in dips. Those at the Fermi level are averaged over about 0.1 eV, so beside a steep edge they take in its tail.", "The rest of the states lies in shells that aren't named, such as most elements' outer s, or in no orbital, as between the atoms. Most metals' empty p shells aren't projected on, so their neighbours' counts and shares take in part of that weight."], "structure": {"cell": {"a": 9.645, "c": 3.526}, "sites": [["Nb", "6h", 0.4837, 0.1143, 0.25], ["As", "2c", "1/3", "2/3", 0.25], ["S", "6h", 0.3481, 0.2933, 0.25]], "relaxed_in": "r²SCAN", "starting_structure": "a guess, made by putting other elements into another crystal's structure, and relaxing or resizing it with learned potentials"}, "values": {"filled_shells": {"Nb 4d": {"electrons_per_atom": 4.2, "centre_eV": -2.99, "lower_mark_eV": null, "upper_mark_eV": -0.4}, "As 4s": {"electrons_per_atom": 1.5, "centre_eV": -11.75, "lower_mark_eV": -12.1, "upper_mark_eV": -9.2}, "As 4p": {"electrons_per_atom": 3.6, "centre_eV": -3.72, "lower_mark_eV": -6.1, "upper_mark_eV": -1.6}, "S 3p": {"electrons_per_atom": 4.4, "centre_eV": -4.2, "lower_mark_eV": -5.8, "upper_mark_eV": -2.2}}, "states_at_the_fermi_level_per_eV_per_atom": 0.32, "mean_states_per_eV_per_atom_in_ranges_from_the_fermi_level": {"−1.5 to 0 eV": 0.57, "−0.3 to 0 eV": 0.54, "0 to 0.3 eV": 0.31, "0 to 1.5 eV": 0.35}, "shares_at_the_fermi_level_percent": {"Nb 4d": 74, "S 3p": 16, "As 4p": 6, "the rest": 4}, "states_at_the_fermi_level_per_eV_per_atom_of_its_element": {"Nb 4d": 0.55, "As 4s": 0.003, "As 4p": 0.14, "S 3p": 0.12}}, "ground_state": {"method": "r²SCAN", "program": "our DFT code", "energy_above_hull_meV_per_atom": 55, "magnetic_order": "none"}, "notes_on_the_results": {"notes": ["Part of Nb 4d lies far down, among the s bands, which pull its lower mark down to −8.3 eV, so that isn't given as a value.", "Within 1.5 eV of the Fermi level the density of states, per eV and atom and averaged over about 0.1 eV, is highest (0.88) at the upper end of that range. Within 1.5 eV of the Fermi level it is lowest (0.18) at +0.95 eV."]}, "run_times": {"this_property": ["Our DFT code, r²SCAN single point with density of states (14 atoms, 250 k-points, 1,216-point k-mesh for the density of states): 23 s on 16 vCPUs (AMD EPYC)."]}}